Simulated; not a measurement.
{"material": "C2/m PaOBr₃(001) on F-43m GaAs(110)", "family": "junctions of semiconductors and insulators", "design": {"substrate": "GaAs", "film": "PaOBr3", "fit": 1}, "method": "One abrupt interface between two stoichiometric slabs in vacuum, at 0 K, with the film strained to the substrate. Indices are on the axes of each space group's standard setting. Each crystal was relaxed beforehand in r²SCAN+rVV10 in VASP. The learned potential PET-MAD ranked its faces and endings, and with D3 chose the arrangement, and but for magnetic metals and some other magnets set the film's thinning and inner displacements and each slab's far face, which DFT holds as they are. r²SCAN+rVV10 in our DFT code (PAW, 480 eV, dipole correction) relaxed up to 6 Å on each side of the interface, and the same atoms of each slab alone, for up to three pairs of endings. The values are those of the pair with the highest work of separation less the cost of its two cuts, which is the potential's less what the bare slabs gain in DFT. Band edges are those of the unstrained bulk crystals in HSE06, plus any spin–orbit shift from r²SCAN in VASP, lined up by the atoms' potentials in each slab's middle, and followed to the interface along any field there.", "check_against_measurements": {"summary": "The valence offsets were compared with published measurements on 103 pairs, whatever face was measured, and the conduction offsets on 40, many of them derived from measured gaps. They were 0.91 and 0.93 eV off (root mean square). Half of the valence offsets were within 0.38 eV, but 19 missed by over 1 eV, and the worst by 3.9 eV. Sorted afterwards, those with a face that is said to be made neutral by a partly filled plane, or with a warning of a field, did no better than predicting no change, and those with a gap of over 6 eV were about 1.2 eV off. The work and the dipole are unchecked. About a fifth of the library was added after this comparison: most of its magnets, ordered alloys and semimetals, every crystal of over 24 atoms, and those with Pr, Nd or a noble gas.", "properties": {"valence offset": {"bar": "missed, with a mean error in a change of 0.92 eV, against a bar of 0.35 and 1.76 for predicting no change", "least_change_taken_as_resolved": "0.95 eV"}, "conduction offset": {"bar": "missed, with a mean error in a change of 0.70 eV, against a bar of 0.35 and 1.42 for predicting no change", "least_change_taken_as_resolved": "0.95 eV"}}}, "known_limit": "Our DFT code often warns that a k-mesh, which is shifted off Γ, lacks the crystal's symmetry. For 107 bulk crystals with that warning, the HSE06 gaps were within 0.1 eV of VASP's. Its effect on the slabs is untested.", "warnings": ["Nothing tests how far the two crystals would react in time, or whether this interface could be grown. Other faces, endings or oxygen contents can give very different values."], "substrate": {"formula": "GaAs", "space_group": "F-43m", "lattice_lengths_A": [5.65, 5.65, 5.65], "face": "(110)", "cells_in_the_ending": 1, "outer_planes_before_relaxing": "GaAs, GaAs at 2.0 Å", "on_the_relaxed_bare_face": "each element's outermost atom lies at a depth of 0.0 Å for As and 0.7 Å for Ga", "hse06_gap_eV": 1.31, "r2scan_rvv10_gap_without_spin_orbit_coupling_eV": 1.02, "spin_orbit_coupling_included": true, "bare_ionisation_energy_eV": 5.17, "bare_electron_affinity_eV": 3.86}, "film": {"formula": "PaOBr3", "space_group": "C2/m", "lattice_lengths_A": [17.25, 3.999, 9.626], "face": "(001)", "cells_in_the_ending": 1, "outer_planes_before_relaxing": "Br, PaBr at 2.0 Å, Br at 2.2 Å", "on_the_relaxed_bare_face": "each element's outermost atom lies at a depth of 0.0 Å for Br, 2.2 Å for Pa and 3.0 Å for O", "note": "The lattice lengths are the unstrained crystal's, and the bare levels the strained film's.", "hse06_gap_eV": 2.8, "r2scan_rvv10_gap_without_spin_orbit_coupling_eV": 2.04, "spin_orbit_coupling_included": true, "bare_ionisation_energy_eV": 7.61, "bare_electron_affinity_eV": 4.81}, "fit": "2 cells of PaOBr₃(001) on 3 of GaAs(110), with [010] along [1-10], in 67.7 Å² and 132 atoms; the film is strained by −0.1% and −1.7% in the plane and +0.9% along its normal", "values": {"valence_offset_eV": -2.2, "conduction_offset_eV": -0.7, "work_of_separation_J_per_m2": 0.12, "shortest_distance_across_A": 3.12, "interface_dipole_eV": 0.24, "alignment": "staggered (type II), with the lower conduction edge in PaOBr₃ and the higher valence edge in GaAs"}, "standard_errors": {}, "definitions": {"valence_offset_eV": "The film's valence edge less the substrate's.", "conduction_offset_eV": "The film's conduction edge less the substrate's.", "work_of_separation_J_per_m2": "The energy to part the interface into two relaxed slabs, with the film still strained.", "shortest_distance_across_A": "The shortest distance between an atom of the substrate and one of the film.", "interface_dipole_eV": "How far joining raises the film's levels against the substrate's, from where a common vacuum level puts them."}, "search": ["the learned potential PET-MAD, with D3's dispersion, relaxed 32 placings, and has a work of separation of 0.29 J/m² for this one", "GaAs ends, before relaxing and in one cell of its face, in GaAs, GaAs at 2.0 Å", "PaOBr₃ ends, before relaxing and in one cell of its face, in Br, PaBr at 2.0 Å, Br at 2.2 Å"], "other_endings": [], "bonding": "shortest distance across 3.12 Å (Br–Ga, the film's atom first); contacts within 1.17 times their covalent radii and 0.7 Å of both atoms' shortest: none", "structure": {"cell_A": [[3.995, 0.0, 0.0], [0.0, 16.949, 0.0], [0.0, 0.0, 64.0]], "symbols": "Ga As Ga As Ga As Ga As Ga As Ga As Ga As Ga As Ga As Ga As Ga As Ga As Ga As Ga As Ga As Ga As Ga As Ga As Ga As Ga As Ga As Ga As Ga As Ga As Ga As Ga As Ga As Ga As Ga As Ga As Ga As Ga As Ga As Ga As Ga As Ga As Br Br Pa Br O O Br Pa Br Br Br Br Pa Br O O Br Pa Br Br Br Br Pa Br O O Br Pa Br Br Br Br Pa Br O O Br Pa Br Br Br Br Pa Br O O Br Pa Br Br Br Br Pa Br O O Br Pa Br Br", "substrate_atoms": 72, "positions_from_the_learned_potential_A": [[1.99, 2.42, 8.14], [3.99, 1.23, 7.47], [3.99, 0.01, 9.62], [1.99, 4.25, 9.72], [2.0, 2.81, 11.72], [3.99, 1.39, 11.69], [0.0, 0.0, 13.7], [2.0, 4.24, 13.7], [2.0, 2.82, 15.7], [0.0, 1.41, 15.7], [0.0, 0.0, 17.7], [2.0, 4.24, 17.7], [2.0, 2.82, 19.69], [0.0, 1.41, 19.69], [0.0, 0.0, 21.69], [2.0, 4.24, 21.69], [2.0, 2.82, 23.69], [0.0, 1.41, 23.69], [3.99, 16.94, 25.7], [2.0, 4.18, 25.7], [1.96, 2.84, 27.8], [3.97, 1.41, 27.7], [3.95, 16.64, 29.47], [1.89, 4.18, 29.89], [1.99, 8.07, 8.14], [3.99, 6.88, 7.47], [3.99, 5.66, 9.62], [1.99, 9.9, 9.72], [2.0, 8.46, 11.72], [3.99, 7.04, 11.69], [0.0, 5.65, 13.7], [2.0, 9.89, 13.7], [2.0, 8.47, 15.7], [0.0, 7.06, 15.7], [0.0, 5.65, 17.7], [2.0, 9.89, 17.7], [2.0, 8.47, 19.69], [0.0, 7.06, 19.69], [0.0, 5.65, 21.69], [2.0, 9.89, 21.69], [2.0, 8.47, 23.69], [0.0, 7.06, 23.69], [0.01, 5.6, 25.64], [1.99, 9.9, 25.66], [2.04, 8.48, 27.66], [0.02, 7.08, 27.55], [3.89, 5.36, 29.22], [2.09, 9.56, 29.78], [1.99, 13.72, 8.14], [3.99, 12.53, 7.47], [3.99, 11.31, 9.62], [1.99, 15.55, 9.72], [2.0, 14.11, 11.72], [3.99, 12.69, 11.69], [0.0, 11.3, 13.7], [2.0, 15.54, 13.7], [2.0, 14.12, 15.7], [0.0, 12.71, 15.7], [0.0, 11.3, 17.7], [2.0, 15.54, 17.7], [2.0, 14.12, 19.69], [0.0, 12.71, 19.69], [0.0, 11.3, 21.69], [2.0, 15.54, 21.69], [2.0, 14.12, 23.69], [0.0, 12.71, 23.69], [3.99, 11.33, 25.72], [2.0, 15.5, 25.72], [1.99, 14.15, 27.84], [0.0, 12.7, 27.73], [0.11, 10.9, 29.4], [1.96, 15.34, 29.99], [3.17, 2.24, 56.53], [3.18, 13.56, 54.59], [1.16, 2.43, 54.33], [1.17, 16.71, 54.16], [3.16, 2.51, 53.46], [1.17, 2.66, 51.93], [1.18, 13.85, 51.1], [3.17, 2.7, 51.03], [3.17, 0.04, 50.78], [1.17, 2.77, 48.88], [3.17, 14.69, 47.76], [1.17, 0.5, 45.87], [1.17, 14.79, 45.61], [3.16, 3.64, 45.54], [3.17, 14.81, 44.73], [1.17, 15.21, 43.33], [3.18, 0.95, 42.51], [3.17, 15.23, 42.45], [1.17, 4.09, 42.2], [1.17, 15.3, 40.3], [1.17, 1.79, 39.17], [1.17, 13.02, 37.28], [3.17, 1.89, 37.02], [3.16, 16.17, 36.96], [1.2, 1.93, 36.08], [3.23, 2.11, 34.53], [3.06, 13.54, 34.32], [1.25, 2.04, 33.73], [1.25, 16.33, 33.64], [3.47, 1.63, 31.42], [1.17, 10.72, 56.53], [1.18, 5.08, 54.59], [3.16, 10.9, 54.33], [3.17, 8.24, 54.16], [1.17, 10.99, 53.46], [3.16, 11.13, 51.93], [3.18, 5.37, 51.1], [1.17, 11.18, 51.03], [1.17, 8.51, 50.78], [3.17, 11.24, 48.88], [1.17, 6.21, 47.76], [3.17, 8.97, 45.87], [3.17, 6.31, 45.61], [1.16, 12.12, 45.54], [1.17, 6.34, 44.73], [3.17, 6.73, 43.33], [1.18, 9.42, 42.51], [1.17, 6.75, 42.45], [3.17, 12.56, 42.2], [3.17, 6.82, 40.3], [3.17, 10.26, 39.17], [3.17, 4.55, 37.28], [1.17, 10.36, 37.02], [1.16, 7.69, 36.96], [3.14, 10.42, 36.07], [1.13, 10.76, 34.54], [1.21, 4.72, 33.49], [3.11, 10.94, 33.79], [3.37, 8.36, 33.07], [0.73, 12.14, 31.62]], "relaxed_positions_A": [[1.99, 2.42, 8.14], [3.99, 1.23, 7.47], [3.99, 0.01, 9.62], [1.99, 4.25, 9.72], [2.0, 2.81, 11.72], [3.99, 1.39, 11.69], [0.0, 0.0, 13.7], [2.0, 4.24, 13.7], [2.0, 2.82, 15.7], [0.0, 1.41, 15.7], [0.0, 0.0, 17.7], [2.0, 4.24, 17.7], [2.0, 2.82, 19.69], [0.0, 1.41, 19.69], [0.0, 0.0, 21.69], [2.0, 4.24, 21.69], [2.0, 2.82, 23.69], [0.0, 1.41, 23.69], [3.99, 16.94, 25.69], [2.0, 4.18, 25.7], [1.97, 2.85, 27.8], [3.97, 1.42, 27.71], [3.98, 16.57, 29.34], [1.9, 4.21, 29.86], [1.99, 8.07, 8.14], [3.99, 6.88, 7.47], [3.99, 5.66, 9.62], [1.99, 9.9, 9.72], [2.0, 8.46, 11.72], [3.99, 7.04, 11.69], [0.0, 5.65, 13.7], [2.0, 9.89, 13.7], [2.0, 8.47, 15.7], [0.0, 7.06, 15.7], [0.0, 5.65, 17.7], [2.0, 9.89, 17.7], [2.0, 8.47, 19.69], [0.0, 7.06, 19.69], [0.0, 5.65, 21.69], [2.0, 9.89, 21.69], [2.0, 8.47, 23.69], [0.0, 7.06, 23.69], [0.01, 5.59, 25.62], [2.0, 9.91, 25.66], [2.04, 8.48, 27.64], [0.03, 7.09, 27.53], [3.9, 5.36, 29.16], [2.08, 9.54, 29.81], [1.99, 13.72, 8.14], [3.99, 12.53, 7.47], [3.99, 11.31, 9.62], [1.99, 15.55, 9.72], [2.0, 14.11, 11.72], [3.99, 12.69, 11.69], [0.0, 11.3, 13.7], [2.0, 15.54, 13.7], [2.0, 14.12, 15.7], [0.0, 12.71, 15.7], [0.0, 11.3, 17.7], [2.0, 15.54, 17.7], [2.0, 14.12, 19.69], [0.0, 12.71, 19.69], [0.0, 11.3, 21.69], [2.0, 15.54, 21.69], [2.0, 14.12, 23.69], [0.0, 12.71, 23.69], [4.0, 11.33, 25.69], [2.0, 15.5, 25.74], [2.01, 14.14, 27.83], [0.02, 12.7, 27.74], [0.08, 10.8, 29.26], [1.99, 15.36, 29.99], [3.15, 2.44, 56.75], [3.16, 13.75, 54.8], [1.14, 2.62, 54.55], [1.15, 16.91, 54.38], [3.15, 2.71, 53.68], [1.15, 2.85, 52.14], [1.16, 14.04, 51.31], [3.15, 2.89, 51.25], [3.15, 0.23, 50.99], [1.15, 2.96, 49.1], [3.15, 14.88, 47.97], [1.16, 0.69, 46.08], [1.15, 14.98, 45.82], [3.14, 3.84, 45.76], [3.15, 15.0, 44.94], [1.15, 15.4, 43.54], [3.16, 1.14, 42.73], [3.15, 15.42, 42.66], [1.15, 4.28, 42.41], [1.15, 15.49, 40.51], [1.15, 1.98, 39.39], [1.16, 13.22, 37.5], [3.15, 2.08, 37.24], [3.14, 16.36, 37.17], [1.17, 2.06, 36.35], [3.18, 2.23, 34.9], [3.09, 13.65, 34.56], [1.19, 2.14, 34.04], [1.2, 16.45, 33.89], [3.31, 1.88, 31.86], [1.15, 10.91, 56.75], [1.16, 5.28, 54.8], [3.14, 11.09, 54.55], [3.15, 8.43, 54.38], [1.15, 11.18, 53.68], [3.15, 11.32, 52.14], [3.16, 5.57, 51.31], [1.15, 11.37, 51.25], [1.15, 8.71, 50.99], [3.15, 11.44, 49.1], [1.15, 6.41, 47.97], [3.15, 9.17, 46.08], [3.15, 6.51, 45.82], [1.15, 12.31, 45.76], [1.15, 6.53, 44.94], [3.15, 6.93, 43.54], [1.16, 9.62, 42.73], [1.15, 6.95, 42.66], [3.15, 12.76, 42.41], [3.15, 7.01, 40.51], [3.15, 10.46, 39.39], [3.15, 4.74, 37.5], [1.15, 10.56, 37.24], [1.15, 7.89, 37.17], [3.13, 10.63, 36.36], [1.12, 10.83, 34.91], [1.19, 4.8, 33.81], [3.11, 11.05, 34.09], [3.15, 8.47, 33.4], [0.98, 11.9, 32.03]], "largest_force_eV_per_A": 0.048}, "run_times": ["structure search with the learned potential PET-MAD and D3 (132 atoms): 276 s on 16 vCPUs (AMD EPYC).", "r²SCAN+rVV10 potentials and edges of a bulk crystal in our DFT code (2 atoms): 9 s on 16 vCPUs (Intel Xeon).", "HSE06 band edges of a bulk crystal in our DFT code (2 atoms): 11 s on 16 vCPUs (Intel Xeon).", "r²SCAN+rVV10 potentials and edges of a bulk crystal in our DFT code (10 atoms): 23 s on 16 vCPUs (AMD EPYC).", "HSE06 band edges of a bulk crystal in our DFT code (10 atoms): 39 s on 16 vCPUs (AMD EPYC).", "r²SCAN+rVV10 relaxation of a slab in our DFT code, 4 runs (60 to 132 atoms): 404 to 10,203 s each on 16 vCPUs (AMD EPYC).", "r²SCAN+rVV10 single point of a slab in our DFT code, 2 runs (60 to 132 atoms): 212 to 4,112 s each on 16 vCPUs (AMD EPYC).", "r²SCAN+rVV10 relaxation of a slab in our DFT code (72 atoms): 84 s on 16 vCPUs (AMD EPYC).", "r²SCAN+rVV10 single point of a slab in our DFT code (72 atoms): 74 s on 16 vCPUs (Intel Xeon)."]}